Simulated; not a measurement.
{"property": "ideal shear strength", "host": "NbAl3", "host_structure": "D0₂₂", "load": "shear on (0 1 0) along [1 0 0]", "series": ["Ideal strengths of D0₂₂ NbAl3", "The ideal strength of D0₂₂ crystals in shear on (0 1 0) along [1 0 0]"], "definition": "The crystal's (0 1 0) planes, whose normal is z, are sheared evenly towards [1 0 0], which is x, with its atoms and the other five stresses relaxed. The ideal strength is the first peak of the true stress against the engineering strain, along a path that keeps the cell's periodicity and the symmetry that the load leaves. It is an upper bound for a crystal with no defects, and real ones usually fail far below it.", "method": "r²SCAN, PBEsol and RPBE each relaxed the crystal and followed its own path, in VASP 6.6.1 (a patched build), in a cell of 4 atoms with 3,087 k-points and Methfessel–Paxton smearing of 0.2 eV. All values are from plane waves to 600 eV and the PAW datasets Nb_sv_GW and Al. Stresses were corrected for the basis's Pulay stress. An optimiser of ours relaxed whatever the load's symmetry leaves free, until what was left should change the stress by about 1% or 0.02 GPa, though a point, even the peak, can be some 6% high where the crystal is about to give way. The highest point was then nudged, within that symmetry, and relaxed again more tightly. A fall of under 2% or 0.12 GPa isn't counted as a peak. The peak is the highest calculated point, so its strain can be off by half a step, and its stress can be about 2% low. The runs had no spin, and at the highest stress a start from parallel moments found no lower state. r²SCAN's path was tested near its highest stress, and further back if it was unstable there. The test took the phonons by finite displacements (Phonopy), at the 8 wavevectors of a supercell of 32 atoms with 128 k-points, and long waves in every direction from the elastic constants under that stress. It misses instabilities at other wavevectors, and any that has healed by that strain. Wavevectors are in the conventional cell's reciprocal vectors. There is no spin–orbit coupling, zero-point motion or temperature.", "known_errors": "On the cases calculated so far, the main method missed its check against published measurements, most of them taken from abstracts or at second hand: a crystal's lowest limit in shear differed from the stress at an indenter's first pop-in by 38% (1.9 GPa) at the median of 22 crystals, and was the higher in 12, and the order was right in 83% of the pairs whose measurements differ by over 30%. In a sample of cases, a finer k-mesh with less smearing moved most peaks by under 1%, but several metals' by up to 7%. Where a curve pauses, the mesh can also decide whether that pause counts as the first peak, and so change the value severalfold. Single points in a second code, our DFT code, on the same structures gave most peak stresses within 2%, and all over 1 GPa within 6%. A metal's first slope is less certain than its peak. ", "peak_stress_GPa": {"r2SCAN": 26.3, "PBEsol": 25.0, "RPBE": 22.5}, "agreement": "The methods span 3.8 GPa, or 15% of their mean size.", "strain_at_the_peak_percent": {"r2SCAN": 26.3, "PBEsol": 26.0, "RPBE": 25.8}, "how_the_path_ends": {"r2SCAN, PBEsol and RPBE": "The stress passes through a smooth peak."}, "earlier_instability": "In r²SCAN no tested phonon or long wave is clearly unstable at a strain of 24.5%, where the stress is 100% of its highest.", "peak_stress_over_modulus_under_this_load_r2SCAN": 0.176, "unstrained_crystal": {"space_group": "I4/mmm (139)", "conventional_cell_to_which_the_indices_refer": {"r2SCAN": {"a_ang": 3.832, "c_ang": 8.572}, "PBEsol": {"a_ang": 3.825, "c_ang": 8.571}, "RPBE": {"a_ang": 3.874, "c_ang": 8.68}}, "modulus_under_this_load_from_the_elastic_constants_r2SCAN_GPa": 149, "the_same_from_a_parabola_through_the_path's_first_three_points_r2SCAN_GPa": 149, "structure_r2SCAN": {"cell_ang": [[-1.916, -4.286, 1.916], [1.916, -4.286, -1.916], [1.916, 4.286, 1.916]], "atoms_ang": ["Nb 0.000 0.000 0.000", "Al 0.000 -4.286 0.000", "Al 0.000 -2.143 1.916", "Al 1.916 -2.143 0.000"]}}, "path_r2SCAN": {"columns": ["strain_percent", "stress_GPa", "energy_meV_per_atom", "volume_change_percent", "strain_along_z_percent", "the_Al–Al_bond_that_stretches_most_ang"], "rows": ["0.0 | 0.0 | 0.0 | 0.0 | 0.0 | 2.71", "1.4 | 2.09 | 1.4 | 0.0 | 0.0 | 2.729", "3.5 | 5.19 | 8.9 | 0.1 | 0.2 | 2.76", "7.0 | 10.2 | 35.4 | 0.5 | 0.6 | 2.815", "10.5 | 14.7 | 78.2 | 1.2 | 1.4 | 2.874", "14.0 | 18.7 | 135.7 | 2.2 | 2.5 | 2.938", "17.5 | 22.0 | 205.6 | 3.3 | 3.9 | 3.005", "21.0 | 24.6 | 285.8 | 4.6 | 5.4 | 3.075", "24.5 | 26.2 | 373.2 | 6.0 | 7.3 | 3.146", "26.3 | 26.3 | 420.2 | 6.7 | 8.6 | 3.184", "28.0 | 26.2 | 465.0 | 7.5 | 9.7 | 3.221", "29.8 | 25.6 | 511.2 | 8.3 | 11.2 | 3.26", "31.5 | 24.7 | 556.3 | 9.1 | 12.7 | 3.298"]}, "tests_of_stability_r2SCAN": {"columns": ["strain_percent", "lowest_phonon", "stiffness_of_the_softest_long_wave_GPa"], "rows": ["24.5 | 0.99 THz at q = (0.5, 0.5, 0) | 12.8"]}, "path_PBEsol_strain_percent_and_stress_GPa": "0.0 0.0; 1.4 2.01; 3.5 4.99; 7.0 9.77; 10.5 14.1; 14.0 17.9; 17.5 21.1; 21.0 23.5; 24.5 24.9; 26.0 25.0; 28.0 24.8; 31.5 22.9", "path_RPBE_strain_percent_and_stress_GPa": "0.0 0.0; 1.4 1.82; 3.5 4.53; 7.0 8.87; 10.5 12.8; 14.0 16.2; 17.5 19.1; 21.0 21.2; 24.5 22.5; 25.8 22.5; 28.0 22.3; 31.5 20.7", "at_the_highest_stress_r2SCAN": {"space_group": "C2/m (12)", "stresses_xx_yy_zz_yz_xz_xy_GPa_tension_positive": [-0.02, -0.02, 0.0, 0.0, 26.3, 0.0], "bonds_in_the_cell_with_their_lengths_unstrained_and_here_ang": ["2 Nb–Al: 2.71 to 3.18", "2 Al–Al: 2.71 to 3.18", "4 Nb–Al: 2.87 to 3.01", "4 Al–Al: 2.87 to 3.00", "4 Al–Al: 2.87 to 2.85", "4 Nb–Al: 2.87 to 2.84", "2 Nb–Al: 2.71 to 2.51", "2 Al–Al: 2.71 to 2.51"], "structure": {"cell_ang": [[-1.404, -4.233, 2.08], [1.404, -4.233, -2.08], [2.411, 4.233, 2.08]], "atoms_ang": ["Nb 0.000 0.000 0.000", "Al 0.000 -4.233 0.000", "Al 0.504 -2.124 2.080", "Al 1.908 -2.109 0.000"]}}, "run_times": ["r²SCAN relaxation of the crystal, in VASP (4 atoms): 722 s on 16 vCPUs (Intel Xeon).", "r²SCAN relaxations along the path, in VASP, 4 runs (4 atoms): 1,356 to 1,690 s each on 16 vCPUs (AMD EPYC).", "r²SCAN single point at the peak, and a trial of moments, in VASP (4 atoms): 913 s on 16 vCPUs (AMD EPYC).", "r²SCAN phonons and stiffness of the unstrained crystal, in VASP (32 atoms): 5,126 s on 32 vCPUs (AMD EPYC).", "r²SCAN phonons and stiffness of the strained crystal, in VASP (32 atoms): 8,134 s on 32 vCPUs (Intel Xeon).", "PBEsol relaxation of the crystal, in VASP (4 atoms): 96 s on 16 vCPUs (AMD EPYC).", "PBEsol relaxations along the path, in VASP (4 atoms): 1,287 s on 16 vCPUs (AMD EPYC).", "RPBE relaxation of the crystal, in VASP (4 atoms): 73 s on 16 vCPUs (AMD EPYC).", "RPBE relaxations along the path, in VASP, 2 runs (4 atoms): 603 to 1,228 s each on 16 vCPUs (AMD EPYC)."]}